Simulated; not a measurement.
{"formula": "PtCu2Al6", "space_group": "Immm", "property": "orbital make-up of the electronic states", "method": {"name": "r²SCAN, with Löwdin's projections of the states", "program": "our DFT code", "known_error": "In our tests on 61 crystals, our DFT code and VASP agreed within 0.05 eV on a centre and 1 point on a share nine times in ten, but another choice of orbitals often changes a share by 10 to 60% of itself, and typically moves a centre by 0.1 eV, or by 0.3 for an early metal's d and 0.7 for a metal's p."}, "notes": ["Our DFT code projects the states on free atoms' orbitals, made orthogonal by Löwdin's method, and our own script averages over energy, so counts and shares are approximate.", "A shell's centre is the mean energy of the middle 80% of its filled states, over all its element's atoms, and its marks are the means around their 10% and 90% points. Its count includes its share of the bonds, so a formally empty shell has one too.", "Energies are from the Fermi level, and states are counted down to −12 eV, or −17 for Al 3p. A shell may have gaps between its marks, so its centre is a mean and needn't be a level. Weight in a distant band can pull a mark far out, and the centre too.", "Densities of states are of both spins, and are converged to about 5%, except beside narrow peaks and in dips. Those at the Fermi level are averaged over about 0.1 eV, so beside a steep edge they take in its tail.", "The rest of the states lies in shells that aren't named, such as most elements' outer s, or in no orbital, as between the atoms. Most metals' empty p shells aren't projected on, so their neighbours' counts and shares take in part of that weight.", "These states are calculated without spin–orbit coupling, which would split Pt 5d."], "values": {"filled_shells": {"Pt 5d": {"electrons_per_atom": 9.1, "centre_eV": -4.54, "lower_mark_eV": -6.0, "upper_mark_eV": -2.8}, "Cu 3d": {"electrons_per_atom": 9.7, "centre_eV": -4.14, "lower_mark_eV": -4.9, "upper_mark_eV": -3.4}, "Al 3p": {"electrons_per_atom": 2.2, "centre_eV": -3.59, "lower_mark_eV": -7.7, "upper_mark_eV": -0.6}}, "states_at_the_fermi_level_per_eV_per_atom": 0.31, "mean_states_per_eV_per_atom_in_ranges_from_the_fermi_level": {"−1.5 to 0 eV": 0.37, "−0.3 to 0 eV": 0.33, "0 to 0.3 eV": 0.3, "0 to 1.5 eV": 0.23}, "shares_at_the_fermi_level_percent": {"Al 3p": 72, "Pt 5d": 5, "Cu 3d": 4, "the rest": 19}, "states_at_the_fermi_level_per_eV_per_atom_of_its_element": {"Pt 5d": 0.15, "Cu 3d": 0.059, "Al 3p": 0.34}}, "structure": {"cell": {"a": 4.094, "b": 5.803, "c": 12.313}, "sites": [["Pt", "2a", 0, 0, 0], ["Cu", "4i", 0, 0, 0.3322], ["Al", "4h", 0, 0.2426, 0.5], ["Al", "8l", 0, 0.2534, 0.1686]], "relaxed_in": "r²SCAN", "starting_structure": "a guess, made by putting other elements into another crystal's structure, and relaxing or resizing it with learned potentials"}, "ground_state": {"method": "r²SCAN", "program": "our DFT code", "energy_above_hull_meV_per_atom": 0, "magnetic_order": "none"}, "notes_on_the_results": {"notes": ["Within 1.5 eV of the Fermi level the density of states, per eV and atom and averaged over about 0.1 eV, is highest (0.44) at −1.45 eV. Within 1.5 eV of the Fermi level it is lowest (0.13) at the upper end of that range."]}, "run_times": {"this_property": ["Our DFT code, r²SCAN single point with density of states (9 atoms, 9×9×9 k-mesh, 17×17×17 k-mesh for the density of states): 29 s on 16 vCPUs (AMD EPYC)."]}}